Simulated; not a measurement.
{"property": "ideal shear strength", "host": "NbP", "host_structure": "NbAs-type", "load": "shear on (0 1 0) along [1 0 0]", "series": ["Ideal strengths of NbAs-type NbP", "The ideal strength of NbAs-type crystals in shear on (0 1 0) along [1 0 0]"], "definition": "The crystal's (0 1 0) planes, whose normal is z, are sheared evenly towards [1 0 0], which is x, with its atoms and the other five stresses relaxed. The ideal strength is the first peak of the true stress against the engineering strain, along a path that keeps the cell's periodicity and the symmetry that the load leaves. It is an upper bound for a crystal with no defects, and real ones usually fail far below it.", "method": "r²SCAN, PBEsol and RPBE each relaxed the crystal and followed its own path, in VASP 6.6.1 (a patched build), in a cell of 4 atoms with 3,087 k-points and Methfessel–Paxton smearing of 0.2 eV. All values are from plane waves to 600 eV and the PAW datasets Nb_sv_GW and P_h. Stresses were corrected for the basis's Pulay stress. An optimiser of ours relaxed whatever the load's symmetry leaves free, until what was left should change the stress by about 1% or 0.02 GPa, though a point, even the peak, can be some 6% high where the crystal is about to give way. The highest point was then nudged, within that symmetry, and relaxed again more tightly. A fall of under 2% or 0.12 GPa isn't counted as a peak. The peak is the highest calculated point, so its strain can be off by half a step, and its stress can be about 2% low. The runs had no spin, and at the highest stress a start from parallel moments found no lower state. r²SCAN's path was tested near its highest stress, and further back if it was unstable there. The test took the phonons by finite displacements (Phonopy), at the 5 wavevectors of a supercell of 20 atoms with 192 k-points, and long waves in every direction from the elastic constants under that stress. It misses instabilities at other wavevectors, and any that has healed by that strain. Wavevectors are in the conventional cell's reciprocal vectors. A long wave's stiffness isn't given where a phonon at Γ is imaginary. There is no spin–orbit coupling, zero-point motion or temperature.", "known_errors": "On the cases calculated so far, the main method missed its check against published measurements, most of them taken from abstracts or at second hand: a crystal's lowest limit in shear differed from the stress at an indenter's first pop-in by 38% (1.9 GPa) at the median of 22 crystals, and was the higher in 12, and the order was right in 83% of the pairs whose measurements differ by over 30%. In a sample of cases, a finer k-mesh with less smearing moved most peaks by under 1%, but several metals' by up to 7%. Where a curve pauses, the mesh can also decide whether that pause counts as the first peak, and so change the value severalfold. Single points in a second code, our DFT code, on the same structures gave most peak stresses within 2%, and all over 1 GPa within 6%. A metal's first slope is less certain than its peak. ", "peak_stress_GPa": {"r2SCAN": 25.8, "PBEsol": 27.4, "RPBE": 23.9}, "agreement": "The methods span 3.5 GPa, or 14% of their mean size.", "strain_at_the_peak_percent": {"r2SCAN": 21.0, "PBEsol": 21.0, "RPBE": 21.0}, "how_the_path_ends": {"r2SCAN, PBEsol and RPBE": "The stress passes through a smooth peak."}, "earlier_instability": "In r²SCAN the path becomes unstable at very roughly 14.8% strain and 22.4 GPa, which is 87% of its highest stress, by a long elastic wave that runs along about (0, -1, 0) in x, y and z and moves the atoms along (0.8, 0, 0.6), or else by a phonon at Γ, which is imaginary in the same test. The tests place it only between 21.7 and 24.5 GPa. Beyond that the crystal would leave this path. It may fail there, or turn into a less symmetric form that carries more, which wasn't followed.", "peak_stress_over_modulus_under_this_load_r2SCAN": 0.139, "unstrained_crystal": {"space_group": "I4_1md (109)", "conventional_cell_to_which_the_indices_refer": {"r2SCAN": {"a_ang": 3.34, "c_ang": 11.449}, "PBEsol": {"a_ang": 3.322, "c_ang": 11.289}, "RPBE": {"a_ang": 3.361, "c_ang": 11.487}}, "modulus_under_this_load_from_the_elastic_constants_r2SCAN_GPa": 186, "the_same_from_a_parabola_through_the_path's_first_three_points_r2SCAN_GPa": 187, "structure_r2SCAN": {"cell_ang": [[-1.67, -5.725, 1.67], [1.67, -5.725, -1.67], [1.67, 5.725, 1.67]], "atoms_ang": ["Nb 0.000 0.001 0.000", "Nb 0.000 -2.862 1.670", "P 0.000 -4.775 0.000", "P 1.670 -1.913 0.000"]}}, "path_r2SCAN": {"columns": ["strain_percent", "stress_GPa", "energy_meV_per_atom", "volume_change_percent", "strain_along_z_percent", "the_Nb–P_bond_that_stretches_most_ang"], "rows": ["0.0 | 0.0 | 0.0 | 0.0 | 0.0 | 2.545", "1.4 | 2.6 | 1.8 | 0.0 | 0.0 | 2.561", "3.5 | 6.44 | 11.3 | 0.1 | 0.2 | 2.586", "7.0 | 12.5 | 44.5 | 0.5 | 0.6 | 2.632", "10.5 | 17.7 | 97.5 | 1.2 | 1.3 | 2.683", "14.0 | 21.7 | 167.1 | 2.1 | 2.3 | 2.737", "17.5 | 24.5 | 249.3 | 3.1 | 3.4 | 2.793", "21.0 | 25.8 | 339.8 | 4.3 | 4.6 | 2.85", "24.5 | 25.3 | 432.9 | 5.5 | 6.0 | 2.909", "28.0 | 24.1 | 522.5 | 6.8 | 7.3 | 2.969"]}, "tests_of_stability_r2SCAN": {"columns": ["strain_percent", "lowest_phonon", "stiffness_of_the_softest_long_wave_GPa"], "rows": ["14.0 | 3.60 THz at Γ | 62.7", "17.5 | 1.05i THz at Γ | –", "21.0 | 4.11i THz at Γ | –"]}, "path_PBEsol_strain_percent_and_stress_GPa": "0.0 0.0; 1.4 2.8; 3.5 6.94; 7.0 13.4; 10.5 19.0; 14.0 23.4; 17.5 26.3; 21.0 27.4; 24.5 27.0; 28.0 25.7", "path_RPBE_strain_percent_and_stress_GPa": "0.0 0.0; 1.4 2.47; 3.5 6.11; 7.0 11.8; 10.5 16.7; 14.0 20.4; 17.5 23.0; 21.0 23.9; 24.5 23.4; 28.0 22.2", "at_the_highest_stress_r2SCAN": {"space_group": "C2 (5)", "stresses_xx_yy_zz_yz_xz_xy_GPa_tension_positive": [-0.02, 0.01, -0.01, 0.0, 25.8, 0.0], "bonds_in_the_cell_with_their_lengths_unstrained_and_here_ang": ["4 Nb–P: 2.55 to 2.85", "2 Nb–P: 2.54 to 2.55", "2 Nb–P: 2.54 to 2.51", "4 Nb–P: 2.55 to 2.41"], "structure": {"cell_ang": [[-1.3, -5.773, 1.747], [1.3, -5.773, -1.747], [2.001, 5.773, 1.747]], "atoms_ang": ["Nb 0.000 -0.015 0.000", "Nb 0.351 -2.940 1.747", "P 0.000 -4.766 0.000", "P 1.651 -1.908 0.000"]}}, "run_times": ["r²SCAN relaxation of the crystal, in VASP (4 atoms): 1,287 s on 16 vCPUs (AMD EPYC).", "r²SCAN relaxations along the path, in VASP, 6 runs (4 atoms): 1,663 to 4,376 s each on 16 vCPUs (AMD EPYC, Intel Xeon).", "r²SCAN single point at the peak, and a trial of moments, in VASP (4 atoms): 2,407 s on 16 vCPUs (AMD EPYC).", "r²SCAN phonons and stiffness of the unstrained crystal, in VASP (32 atoms): 7,506 s on 32 vCPUs (Intel Xeon).", "r²SCAN phonons and stiffness of the strained crystal, in VASP, 3 runs (20 atoms): 10,792 to 15,417 s each on 32 vCPUs (AMD EPYC).", "PBEsol relaxation of the crystal, in VASP (4 atoms): 212 s on 16 vCPUs (AMD EPYC).", "PBEsol relaxations along the path, in VASP, 2 runs (4 atoms): 1,002 to 1,278 s each on 16 vCPUs (AMD EPYC, Intel Xeon).", "RPBE relaxation of the crystal, in VASP (4 atoms): 180 s on 16 vCPUs (AMD EPYC).", "RPBE relaxations along the path, in VASP, 2 runs (4 atoms): 1,313 to 1,605 s each on 16 vCPUs (AMD EPYC)."]}